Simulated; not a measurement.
{"film": "amorphous In–Zn oxide (In:Zn = 1:1)", "defect": "one F in place of an O", "series": "F atoms in place of O in amorphous In–Zn oxide (In:Zn = 1:1), from site to site", "method": "Plane-wave PAW DFT in our DFT code, at the one k-point (¼, ¼, ¼) and at the film's own fixed lattice. r²SCAN found the structures, with the middle of a smooth cutoff at 330 eV in the searches and then at 540 eV. HSE06, DD-PBE0 and HISS are single points at those structures, at 510 eV. DD-PBE0 has 1/ε∞ = 0.248 of exact exchange, by the film's calculated ε∞, and HISS is a double range-separated hybrid. An even number of electrons was relaxed without spin, and then tested for a lower magnetic state in r²SCAN, but not in the hybrids. \"HSE06, relaxed\" is no single point, but has each structure converged again in HSE06. At each charge DFT relaxed starting structures about the site. Where a first round of those gave a form of the wanted sort, with an even number of electrons, a learned potential proposed more. The lowest form of that sort was taken, which needn't be the lowest in the cell. Where hops were searched, it then settled, step by step, into any lower minimum that it reaches with its charge kept, either over less than 0.2 eV or, if that minimum is no hop away, by a way no higher than its lowest hop. The film wasn't annealed about it. At +1 it's the ion F⁻ at the chosen O's site, or within 2.5 Å of it. At −1, r²SCAN searched for a form that traps two further electrons on metals, of which one lies within 4.2 Å of that site or of the ion. Where there is none, or the level (+1/−1) lies over the conduction edge, it's a shallow donor as far as this search shows, and any such trap is at most metastable. Its starts had the ion at or beside its site, so that form and level are for an ion that has had no time to diffuse away. Parting into a neutral vacancy and a distant ion is often lower, and is estimated apart, where both were calculated. That adds the vacancy's formation energy to that of the added ion that is its cell's lowest in r²SCAN, with no interaction or barrier. Charge 0 wasn't searched, since all three traps of one electron that we tested gave it to the band in a larger cell. A hop moves the defect by over 1.5 Å, or changes which anions are bonded to each other. It keeps its charge all the way, and in r²SCAN has a barrier back of at least 0.15 eV. Ways on which the charge leaves for a band weren't aimed at, and don't count. A move of under 2.5 Å counts only if the ion both loses a metal and gains one. Changing places with an O was hardly searched. A hop may only cross the void that it's in, and leaving that can take several times as much, so the lowest doesn't show how mobile it is. Its hops were aimed at places between the film's atoms. Most leave its own site vacant, though an O may move in. Those by way of a second vacancy, which may be far lower, weren't searched. A hop's barrier is r²SCAN's highest saddle over the start, with no zero-point energy or correction for images. Where it has several, those within 0.1 eV of that one were tested too, and some lower ones, as where its prefactor is large. Its rate adds the waiting time over any of them that lengthens the wait by a quarter or more in some method. An untested one may still be the slowest. A rate is along that one way, and counts no time in any minimum but the start. A hop's end may fall further. A single hop may be undone, so these aren't the activation energies of diffusion. Climbing-image nudged elastic bands (NEBs) ran towards the likeliest neighbouring minima. A saddle was sought at each hump, and any that converged was relaxed down both sides, until saddles, or NEBs with no hump, joined the two ends, or a few rounds had run. The lowest hops found are given, with each sort of end in turn. Rates are from harmonic transition-state theory with quantum modes and no thermal expansion, times Skodje and Truhlar's tunnelling factor for a parabolic barrier. A prefactor is one saddle's rate divided by exp(−barrier/kT), so it includes the zero-point energy, which the barrier leaves out. Every method's rate has r²SCAN's prefactor, in which any other mode within 15 cm⁻¹ of zero counts as 15. The modes are the whole cell's, at the lower cutoff. Structures and charges are r²SCAN's. A way that was still unjoined after a few rounds of NEBs was dropped, unless those put it under every joined hop, in which case more were run. In, Ga and Zn count as bonded to O, F or N within 2.65, 2.35 and 2.5 Å, and to Cl within 0.35 more. Two anions are bonded within 2.1 Å, or 2.3 with Cl. A metal's count of O leaves out an added O₂. Its bond to O is broken or made if it passes that length by 0.15 Å on both sides.", "film's_making": "The film is modelled by 7 cubic, periodic and stoichiometric cells of 162 atoms, with no surface and no hydrogen of their own. A learned potential cooled each from a melt, at 10 K/ps from 1,900 to 700 K, at no pressure. 5 more of this film's cells were dropped for beginning to crystallise. r²SCAN relaxed the cells to zero pressure, though a cube keeps a shear stress of about 1 GPa, and aged them: it put a vacancy (neutral, and +2) or a proton at each O, or a hydride beside each metal atom, relaxed, undid that and relaxed again, and kept any form that was over 0.04 eV lower with no O–O or metal–metal bond. A wider search can still find lower ones. A sputtered or ALD film isn't made so, and its structure may differ.", "known_errors": "At 14 sites of seven such defects in two compositions, r²SCAN's search was repeated with about twice the starts and paths. Two, of F and Cl in an O's place, found lower starts and hadn't ended. Of the others' 14 lowest barriers, eight stayed within 0.05 eV, and six fell, by 3 to 23%, so a lower hop is often missed. Converged again in cells four times as large, in r²SCAN at the lower cutoff, 13 barriers moved by 0.06 eV (root mean square; 4% of their mean), and one of them by about 20%. Another, which moves 26 atoms, didn't converge there. At the same structures, 94 r²SCAN barriers, none of them O₂'s, differed in VASP by 0.05 eV (root mean square; 4% of their mean), and the oxide ion's by 9%. Against the RPA at the same structures, 131 barriers of F, Cl, N₂ and the oxide ion differed by 8% in r²SCAN, 4% in HSE06, 5% in DD-PBE0 and 14% in HISS (root mean squares, over their mean of 1.3 eV). These defects' prefactors weren't tested, and nor was the harmonic approximation.", "lab_check": "We know of no measured barrier or rate that is surely this defect's, so these values are unchecked.", "cell": {"atoms": "In36 Zn36 O90", "side_Å": 12.77, "film's_density_g/cm³": 6.32}, "site": "cell 2, site 93 (InZn3), an O that was chosen at random, apart from its cell's others", "charges": [{"charge": "+1", "start": {"it_is": "a fluoride ion", "its_anions": [{"atom": "F", "its_metals_(and_how_many_O_each_has)": "Zn at 2.06 Å (4 O), Zn at 2.07 Å (4 O), In at 2.11 Å (4 O)", "Bader_charge_e": -0.79}]}, "search": "18 relaxations at neighbouring places, 19 NEBs and 27 saddles, some of which may be the same", "hops": [{"hop": "F moves to another place", "its_move_Å": 4.63, "its_metals": {"kept": "none", "lost": "InZn2", "gained": "InZn2"}, "from_its_site_at_the_start_and_the_end_Å": [0.2, 4.4], "an_O_ends_within_1_Å_of_where_it_was": false, "saddles_on_the_way": 3, "film's_change": {"furthest_move": "F by 4.63 Å", "move_over_0.5_Å": "1 F, 3 Zn and 6 O", "bonds_broken": "2 In–O and 3 Zn–O", "bonds_made": "1 In–O and 5 Zn–O"}, "saddle": {"its_unstable_mode_moves_most": "F", "its_anions": [{"atom": "F", "its_metals_(and_how_many_O_each_has)": "Zn at 1.97 Å (4 O), Zn at 2.33 Å (4 O), In at 2.64 Å (4 O)", "Bader_charge_e": -0.82}], "atoms_within_3.5_Å_of_the_moving_F_xyz": "F 0.00 0.00 0.00; Zn -0.78 -1.69 -0.66; Zn -1.50 1.79 -0.09; O 1.06 -2.33 -0.51; In 1.52 -1.65 1.39; O -0.68 2.07 1.58; O 2.29 0.21 1.77; O -0.41 -1.11 -2.69; O -2.47 0.76 -1.44; In 1.35 2.28 1.47; O -2.52 -1.92 0.10; O -0.24 2.86 -1.48; In 1.68 -1.25 -2.55; O 2.45 2.21 -0.39; Zn -1.25 0.59 -3.11; Zn 3.37 0.52 0.07; Zn 1.54 2.29 -2.10", "imaginary_wavenumber_cm⁻¹": 72}, "end": {"it_is": "a fluoride ion", "its_anions": [{"atom": "F", "its_metals_(and_how_many_O_each_has)": "Zn at 2.09 Å (4 O), Zn at 2.19 Å (4 O), In at 2.38 Å (4 O)", "Bader_charge_e": -0.81}]}, "end_over_the_start_eV": {"r²SCAN": 0.89, "HSE06": 0.86, "DD-PBE0": 0.87, "HISS": 0.91, "HSE06, relaxed": 0.87}, "barrier_eV": {"r²SCAN": 1.34, "HSE06": 1.33, "DD-PBE0": 1.34, "HISS": 1.44, "HSE06, relaxed": 1.35}, "barrier's_range_across_methods": {"eV": 0.1, "percent_of_their_mean": 8}, "zero-point_change_eV": 0.0, "rates": {"100 °C": {"prefactor_THz": 6.2, "log10_of_the_rate_per_second": {"r²SCAN": -5.4, "HSE06": -5.2, "DD-PBE0": -5.3, "HISS": -6.6, "HSE06, relaxed": -5.4}, "range_in_decades": 1.4}, "250 °C": {"prefactor_THz": 6.6, "log10_of_the_rate_per_second": {"r²SCAN": -0.1, "HSE06": 0.0, "DD-PBE0": -0.1, "HISS": -1.0, "HSE06, relaxed": -0.2}, "range_in_decades": 1.0}, "400 °C": {"prefactor_THz": 6.8, "log10_of_the_rate_per_second": {"r²SCAN": 2.8, "HSE06": 2.8, "DD-PBE0": 2.8, "HISS": 2.1, "HSE06, relaxed": 2.7}, "range_in_decades": 0.8}}}], "barriers_of_the_other_hops_that_were_found,_in_r²SCAN_at_the_lower_cutoff_eV": [1.62], "notes": ["r²SCAN's search also met a minimum 0.49 eV under the start, with the defect 3.3 Å away and 3 of the atoms moved by over 0.5 Å."]}], "note_on_the_runs": "A run of rough relaxations has up to four, with the time of all and the steps of the longest.", "run_times": ["rough r²SCAN relaxations of a search, in our DFT code, 5 runs (162 atoms): 489 to 1,979 s each on 4 vCPUs (AMD EPYC, AMD EPYC 9755, Intel Xeon).", "rough r²SCAN bands, with their saddles and descents, in our DFT code, 19 runs (162 atoms): 314 to 8,659 s each on 4 vCPUs (AMD EPYC, Intel Xeon).", "r²SCAN saddle search and single point, in our DFT code (162 atoms): 255 s on 8 vCPUs (AMD EPYC).", "single points in HSE06, DD-PBE0, HISS, with the search for lower states, in our DFT code, 2 runs (162 atoms): 38 s each on one H100.", "HSE06 saddle search and single point, in our DFT code (162 atoms): 39 s on one H100.", "r²SCAN relaxation and single point, in our DFT code (162 atoms): 483 s on 8 vCPUs (Intel Xeon).", "HSE06 relaxation and single point, in our DFT code (162 atoms): 24 s on one H100.", "the whole cell's rough r²SCAN force constants, by finite differences, in our DFT code, 2 runs (162 atoms): 178 to 220 s each on one H100."]}